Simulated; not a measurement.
{"reaction": "MoBr4 + Zn(C2H5)2 → Mo(C2H5)Br3 + Zn(C2H5)Br", "what": "Exchange of ligands in the gas: Br on Mo changes places with C2H5 on the Zn of Zn(C2H5)2.", "about": "One reaction of two uncharged molecules in the gas. The first is a precursor for atomic layer or chemical vapour deposition, a fragment of one or the product of its earlier exchanges, and the other a co-reactant, etchant, by-product or radical that it may meet. Such reactions run where doses overlap, and are only analogues of those on a surface. The reaction was listed by rule, so the same pair may react faster in another way, and its molecules may never have been made. Each is taken as a monomer, though some, such as BH3 and many of Al's, dimerise. Formulas show which atoms are joined, and no multiple bonds.", "method": {"program": "PySCF 2.15.1, in Gaussian basis sets with density fitting. Elements beyond Kr have scalar-relativistic core potentials, and lighter ones no relativity.", "search": "The learned potential OrbMol-v2 searched each molecule's shapes, conformers and spins. It sought the path from random guesses with the bonds half made, and by drawing the free molecules together, and followed each saddle down on both sides. Isomers of one complex are taken to interconvert freely.", "structures": "The lowest few forms of each molecule and the lowest path's saddles were relaxed in ωB97X-D3(BJ), in def2-TZVP with def2-SVP on C and H. So were that path's intermediates, and the reactants' complex and the deepest one where the potential binds them by over 34 kJ/mol, in one whole spin. That functional also gave the harmonic vibrations (by finite differences), the dipoles, the Mayer bond orders and the Hirshfeld charges, whose free atoms are spherical, spin-restricted Hartree–Fock ones.", "energies": "Single points on those structures in def2-TZVPD, with no counterpoise correction. ωB97M-V is the main method, and each molecule has the spin that is lowest in it. Open shells are unrestricted, and so is a singlet saddle, pair's complex or molecule with a partly filled d shell, where ωB97X-D3(BJ) finds that lower. Those states were tested for stability only in that functional, from which the others start. The d⁰ molecules of Cr, Ru and Os were tested too, unless a doubt says otherwise, but are taken as open shells only where all four functionals prefer that by 8 kJ/mol or more, since exact exchange favours it. Other singlet molecules are restricted and untested. r²SCAN has no exact exchange, and usually puts barriers too low. Spin–orbit coupling is left out, but for the levels of free O, OH and halogen atoms, which are from separate first-order PBE0 runs in our DFT code.", "CCSD(T)": "On restricted Hartree–Fock orbitals with a frozen core, in def2-TZVPP, plus MP2's change on going to def2-QZVPP. It isn't extrapolated to a complete basis. Transition metals' outer s and p shells, and the d shells of Ga to Br and In to I, are correlated in these valence bases with no counterpoise correction, which overbinds their saddles and complexes (by up to 26 kJ/mol, or 39%, in a few tests in MP2).", "thermal_terms": "Ideal gases at 1 bar, of rigid rotors with unscaled harmonic vibrations, each in one conformer. The entropy of modes under about 100 cm⁻¹ is damped by Grimme's formula. All the methods share these terms."}, "known_errors": ["Against measurements on small molecules, ωB97M-V missed three of our five marks. Its reaction enthalpies are off by 7 kJ/mol on average (8%) in 27 cases with no transition metal, which passed, and by 20 (24%) in 14 with one, which missed. Its 16 rates of abstraction are off threefold on average, which passed. Its 12 other rates are off twentyfold, and their changes between like cases by 106%, which missed. The worst are its only two of transition metals: Ti(NMe2)4 with NH3 is ten million times too slow, for no known reason, and Fe(CO)4 with H2, which changes spin, 20,000 times too fast. Its 20 activation energies are off by 7 kJ/mol (42%), which missed. In that order CCSD(T), which lacks that Ti case, is off by 6%, 16%, elevenfold, eightfold and 21%. Four more cases have no calculated rate. Nearly all the rates are of silanes and germanes, and none is of Mo, W, Ru, Rh or Ir, nor of an exchange between centres, a silylation, an addition to an oxo or a transfer of O.", "In 47 random cases with a rate, most of them small, a separate search from other random starts gave one over ten times higher in 1 (2%), by 300,000 times, and over ten times lower in 2.", "DFT refines only the potential's lowest saddle for a stage, unless that fails. "], "molecules": {"MoBr4": {"spin": "triplet", "other_spins_over_it_kJ_mol": {"singlet, as one determinant that mixes spins (⟨S²⟩ is 1.00 in ωB97M-V), so the pure spin's gap can be twice this": {"ωB97M-V": 33.7, "PW6B95-D3(BJ)": 31.6, "PBE0-D3(BJ)": 34.6, "r²SCAN-D4": 41.5}}, "reacting_bonds": ["Mo–Br 2.36 Å, order 1.17"], "charges_e": ["Mo +0.49"], "dipole_D": 0.0, "symmetry_number": 12}, "Zn(C2H5)2": {"spin": "singlet", "reacting_bonds": ["Zn–C 1.96 Å, order 0.97"], "charges_e": ["Zn +0.48"], "dipole_D": 0.13, "symmetry_number": 2}, "Mo(C2H5)Br3": {"spin": "triplet", "other_spins_over_it_kJ_mol": {"singlet, as one determinant that mixes spins (⟨S²⟩ is 0.98 in ωB97M-V), so the pure spin's gap can be twice this": {"ωB97M-V": 36.1, "PW6B95-D3(BJ)": 33.6, "PBE0-D3(BJ)": 39.4, "r²SCAN-D4": 49.3}}, "reacting_bonds": ["Mo–C 2.05 Å, order 1.12"], "charges_e": ["Mo +0.53"], "dipole_D": 2.26, "symmetry_number": 1}, "Zn(C2H5)Br": {"spin": "singlet", "reacting_bonds": ["Zn–Br 2.24 Å, order 1.04"], "charges_e": ["Zn +0.48"], "dipole_D": 2.51, "symmetry_number": 1}}, "reaction_enthalpy_at_298_K_kJ_mol": {"ωB97M-V": -74.1, "PW6B95-D3(BJ)": -66.2, "PBE0-D3(BJ)": -70.0, "r²SCAN-D4": -64.8, "CCSD(T)": -66.4, "range": "9.3 kJ/mol, 14% of their mean size", "signs": "agree"}, "of_which_zero_point_kJ_mol": 0.2, "reaction_entropy_at_298_K_J_mol_K": 14.9, "ωB97M-V_reaction_free_energy_at_1_bar_kJ_mol": {"100 °C": -79.9, "200 °C": -81.9, "300 °C": -83.9, "400 °C": -86.0}, "paths": [{"whole_spin": "triplet", "tries": 208, "path": "The lowest found, which DFT didn't confirm whole, so it has no rate. A lower one may exist.", "stages": [{"no_saddle_in_DFT": "The potential has one between the reactants' complex and the products' complex. Its run crashed, or ran out of time or memory."}], "lowest_complexes_found": [{"what": "the products' complex", "enthalpy_over_the_free_reactants_at_298_K_kJ_mol": {"ωB97M-V": -151.3, "PW6B95-D3(BJ)": -146.4, "PBE0-D3(BJ)": -140.8, "r²SCAN-D4": -128.0, "range": "23.3 kJ/mol, 16% of their mean size", "signs": "agree"}, "entropy_at_298_K_J_mol_K": -180.5, "parting": ["Mo–Br 2.64 Å, order 0.61", "Zn–C 4.72 Å, order 0.00"], "forming": ["Mo–C 2.07 Å, order 1.07", "Zn–Br 2.45 Å, order 0.53"], "other_bonds_between_the_two": ["Mo–C 2.47 Å, order 0.25", "Mo–H 2.05 Å, order 0.21", "Br–Zn 2.63 Å, order 0.29", "Br–Zn 2.67 Å, order 0.27"], "charge_on_the_first_reactants_atoms_e": -0.19, "spin_on_them": 1.97}, {"what": "an intermediate with both the old and the new bonds, off the path that was found", "enthalpy_over_the_free_reactants_at_298_K_kJ_mol": {"ωB97M-V": -36.3, "PW6B95-D3(BJ)": -41.5, "PBE0-D3(BJ)": -38.3, "r²SCAN-D4": -29.6, "range": "11.9 kJ/mol, 33% of their mean size", "signs": "agree"}, "entropy_at_298_K_J_mol_K": -175.2, "parting": ["Mo–Br 2.43 Å, order 1.01", "Zn–C 2.10 Å, order 0.57"], "forming": ["Mo–C 2.41 Å, order 0.50", "Zn–Br 2.73 Å, order 0.20"], "other_bonds_between_the_two": ["Mo–Zn 2.76 Å, order 0.16", "Br–Zn 2.74 Å, order 0.17"], "charge_on_the_first_reactants_atoms_e": -0.03, "spin_on_them": 1.93}]}], "run_times": ["search over shapes, conformers and spins, with the learned potential OrbMol-v2, 4 runs (5 to 15 atoms): 17 to 52 s each on 4 vCPUs (AMD EPYC).", "ωB97X-D3(BJ) relaxations and vibrations, and single points in four functionals, in PySCF (5 atoms): 6,673 s on 16 vCPUs (Intel Xeon).", "ωB97X-D3(BJ) relaxations and vibrations, and single points in four functionals, in PySCF, 2 runs (11 to 15 atoms): 303 to 3,118 s each on 8 vCPUs (AMD EPYC).", "ωB97X-D3(BJ) relaxations and vibrations, and single points in four functionals, in PySCF (9 atoms): 320 s on 4 vCPUs (AMD EPYC).", "search for a reaction's path, with the learned potential OrbMol-v2, 2 runs (20 atoms): 495 to 966 s each on 16 vCPUs (AMD EPYC, Intel Xeon).", "a saddle search in PySCF, with no result as it passed its time limit: 60,004 s on 16 vCPUs (Intel Xeon).", "a saddle search in PySCF, with no result as it passed its time limit: 60,004 s on 32 vCPUs (AMD EPYC).", "ωB97X-D3(BJ) relaxation of a complex, its vibrations, and single points in four functionals, in PySCF, 2 runs (20 atoms): 7,023 to 9,395 s each on 16 vCPUs (AMD EPYC).", "CCSD(T) in a triple-zeta basis, and MP2 in that and a quadruple-zeta one, in PySCF, 2 runs (5 to 11 atoms): 3,244 to 18,307 s each on 32 vCPUs (AMD EPYC, Intel Xeon).", "CCSD(T) in a triple-zeta basis, and MP2 in that and a quadruple-zeta one, in PySCF, 2 runs (9 to 15 atoms): 474 to 1,568 s each on 16 vCPUs (AMD EPYC, Intel Xeon)."]}